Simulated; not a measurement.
{"reaction": "Al(CH3)3 + CH3 → Al(CH2)(CH3)2 + CH4", "what": "Abstraction in the gas: CH3 takes H from C.", "about": "One reaction of two uncharged molecules in the gas. The first is a precursor for atomic layer or chemical vapour deposition, a fragment of one or the product of its earlier exchanges, and the other a co-reactant, etchant, by-product or radical that it may meet. Such reactions run where doses overlap, and are only analogues of those on a surface. The reaction was listed by rule, so the same pair may react faster in another way, and its molecules may never have been made. Each is taken as a monomer, though some, such as BH3 and many of Al's, dimerise. Formulas show which atoms are joined, and no multiple bonds.", "method": {"program": "PySCF 2.15.1, in Gaussian basis sets with density fitting. Elements beyond Kr have scalar-relativistic core potentials, and lighter ones no relativity.", "search": "The learned potential OrbMol-v2 searched each molecule's shapes, conformers and spins. It sought the path from random guesses with the bonds half made, and by drawing the free molecules together, and followed each saddle down on both sides. Isomers of one complex are taken to interconvert freely.", "structures": "The lowest few forms of each molecule and the lowest path's saddles were relaxed in ωB97X-D3(BJ), in def2-TZVP with def2-SVP on C and H. So were that path's intermediates, and the reactants' complex and the deepest one where the potential binds them by over 34 kJ/mol, in one whole spin. That functional also gave the harmonic vibrations (by finite differences), the dipoles, the Mayer bond orders and the Hirshfeld charges, whose free atoms are spherical, spin-restricted Hartree–Fock ones.", "energies": "Single points on those structures in def2-TZVPD, with no counterpoise correction. ωB97M-V is the main method, and each molecule has the spin that is lowest in it. Open shells are unrestricted, and so is a singlet saddle, pair's complex or molecule with a partly filled d shell, where ωB97X-D3(BJ) finds that lower. Those states were tested for stability only in that functional, from which the others start. The d⁰ molecules of Cr, Ru and Os were tested too, unless a doubt says otherwise, but are taken as open shells only where all four functionals prefer that by 8 kJ/mol or more, since exact exchange favours it. Other singlet molecules are restricted and untested. r²SCAN has no exact exchange, and usually puts barriers too low. Spin–orbit coupling is left out, but for the levels of free O, OH and halogen atoms, which are from separate first-order PBE0 runs in our DFT code.", "CCSD(T)": "On restricted Hartree–Fock orbitals with a frozen core, in def2-TZVPP, plus MP2's change on going to def2-QZVPP. It isn't extrapolated to a complete basis. Transition metals' outer s and p shells, and the d shells of Ga to Br and In to I, are correlated in these valence bases with no counterpoise correction, which overbinds their saddles and complexes (by up to 26 kJ/mol, or 39%, in a few tests in MP2).", "thermal_terms": "Ideal gases at 1 bar, of rigid rotors with unscaled harmonic vibrations, each in one conformer. The entropy of modes under about 100 cm⁻¹ is damped by Grimme's formula. All the methods share these terms.", "rates": "Transition-state theory from the free reactants over each saddle, with Eckart's tunnelling. That is in series with their meeting, as hard spheres 5 Å across, and with the products' parting, by detailed balance with such a meeting (or for a single product, with its falling apart at kT/h). They're forward rates, in the limit of high pressure, with any complex in a steady state. An error of 10 kJ/mol changes one eightfold at 300 °C. The shared entropies' error can be tenfold too, and isn't in the spread."}, "known_errors": ["Against measurements on small molecules, ωB97M-V missed three of our five marks. Its reaction enthalpies are off by 7 kJ/mol on average (8%) in 27 cases with no transition metal, which passed, and by 20 (24%) in 14 with one, which missed. Its 16 rates of abstraction are off threefold on average, which passed. Its 12 other rates are off twentyfold, and their changes between like cases by 106%, which missed. The worst are its only two of transition metals: Ti(NMe2)4 with NH3 is ten million times too slow, for no known reason, and Fe(CO)4 with H2, which changes spin, 20,000 times too fast. Its 20 activation energies are off by 7 kJ/mol (42%), which missed. In that order CCSD(T), which lacks that Ti case, is off by 6%, 16%, elevenfold, eightfold and 21%. Four more cases have no calculated rate. Nearly all the rates are of silanes and germanes, and none is of Mo, W, Ru, Rh or Ir, nor of an exchange between centres, a silylation, an addition to an oxo or a transfer of O.", "In 47 random cases with a rate, most of them small, a separate search from other random starts gave one over ten times higher in 1 (2%), by 300,000 times, and over ten times lower in 2.", "DFT refines only the potential's lowest saddle for a stage, unless that fails. "], "molecules": {"Al(CH3)3": {"spin": "singlet", "reacting_bonds": ["C–H 1.10 Å, order 0.94"], "dipole_D": 0.01, "symmetry_number": 6}, "CH3": {"spin": "doublet", "dipole_D": 0.0, "symmetry_number": 6}, "Al(CH2)(CH3)2": {"spin": "doublet", "charges_e": ["Al +0.56"], "dipole_D": 0.17, "symmetry_number": 2}, "CH4": {"spin": "singlet", "reacting_bonds": ["C–H 1.10 Å, order 1.00"], "dipole_D": 0.0, "symmetry_number": 12}}, "reaction_enthalpy_at_298_K_kJ_mol": {"ωB97M-V": -28.1, "PW6B95-D3(BJ)": -30.2, "PBE0-D3(BJ)": -27.2, "r²SCAN-D4": -25.9, "CCSD(T)": -28.3, "range": "4.3 kJ/mol, 15% of their mean size", "signs": "agree"}, "of_which_zero_point_kJ_mol": 7.4, "reaction_entropy_at_298_K_J_mol_K": -0.6, "ωB97M-V_reaction_free_energy_at_1_bar_kJ_mol": {"100 °C": -28.2, "200 °C": -28.4, "300 °C": -28.6, "400 °C": -28.8}, "paths": [{"whole_spin": "doublet", "tries": 208, "path": "The lowest found. A lower one may exist.", "stages": [{"saddle_between": "the reactants' complex and the products' complex, by descents on the potential, whose saddle is like this one", "imaginary_mode_cm-1": "1655i", "enthalpy_over_the_free_reactants_at_298_K_kJ_mol": {"ωB97M-V": 46.2, "PW6B95-D3(BJ)": 35.1, "PBE0-D3(BJ)": 30.3, "r²SCAN-D4": 30.3, "CCSD(T)": 47.0, "range": "16.7 kJ/mol, 44% of their mean size", "signs": "agree"}, "of_which_zero_point_kJ_mol": -1.2, "entropy_at_298_K_J_mol_K": -118.9, "parting": ["C–H 1.30 Å, order 0.56"], "forming": ["C–H 1.42 Å, order 0.47"], "charge_on_the_first_reactants_atoms_e": 0.0, "spin_on_them": 0.46, "structure_Å": "Al 0.00 0.00 0.00; C 0.77 1.77 0.21; H 2.03 1.56 0.01; H 0.55 2.53 -0.55; H 0.77 2.23 1.21; C -0.53 -0.64 -1.77; H -1.57 -1.00 -1.77; H 0.09 -1.51 -2.07; H -0.43 0.12 -2.56; C -0.10 -1.21 1.53; H 0.78 -1.89 1.53; H -0.09 -0.68 2.50; H -0.99 -1.86 1.50; C 3.43 1.46 -0.19; H 3.77 0.78 0.61; H 3.81 2.49 -0.08; H 3.53 1.05 -1.20"}], "lowest_complexes_found": [{"what": "the reactants' complex", "enthalpy_over_the_free_reactants_at_298_K_kJ_mol": {"ωB97M-V": -23.9, "PW6B95-D3(BJ)": -27.5, "PBE0-D3(BJ)": -27.3, "r²SCAN-D4": -28.4, "range": "4.5 kJ/mol, 17% of their mean size", "signs": "agree"}, "entropy_at_298_K_J_mol_K": -124.6, "parting": ["C–H 1.10 Å, order 0.93"], "forming": ["C–H 3.41 Å, order 0.00"], "other_bonds_between_the_two": ["Al–C 2.50 Å, order 0.35"], "charge_on_the_first_reactants_atoms_e": -0.17, "spin_on_them": 0.17}]}], "rates": {"°C": [100, 200, 300, 400], "log10_rate_constant_cm3_per_molecule_and_s": {"ωB97M-V": [-18.3, -17.2, -16.3, -15.7], "PW6B95-D3(BJ)": [-16.8, -15.9, -15.3, -14.9], "PBE0-D3(BJ)": [-16.1, -15.4, -14.9, -14.5], "r²SCAN-D4": [-16.1, -15.4, -14.9, -14.5], "CCSD(T)": [-18.4, -17.2, -16.4, -15.8], "range": [2.3, 1.8, 1.5, 1.3]}, "ωB97M-V_log10_chance_per_collision": [-9.1, -8.0, -7.2, -6.6], "ωB97M-V_limited_at_300_°C_by": "a saddle", "ωB97M-V_tunnelling_factor_at_the_highest_saddle": [8.0, 3.3, 2.2, 1.8]}, "run_times": ["search over shapes, conformers and spins, with the learned potential OrbMol-v2, 4 runs (4 to 13 atoms): 9 to 34 s each on 4 vCPUs (AMD EPYC, Intel Xeon).", "ωB97X-D3(BJ) relaxations and vibrations, and single points in four functionals, in PySCF, 4 runs (4 to 13 atoms): 15 to 320 s each on 4 vCPUs (AMD EPYC).", "search for a reaction's path, with the learned potential OrbMol-v2, 2 runs (17 atoms): 418 to 460 s each on 16 vCPUs (AMD EPYC).", "ωB97X-D3(BJ) saddle search and vibrations, and single points in four functionals, in PySCF (17 atoms): 466 s on 8 vCPUs (Intel Xeon).", "ωB97X-D3(BJ) relaxation of a complex, its vibrations, and single points in four functionals, in PySCF (17 atoms): 413 s on 8 vCPUs (Intel Xeon).", "CCSD(T) in a triple-zeta basis, and MP2 in that and a quadruple-zeta one, in PySCF (17 atoms): 5,739 s on 16 vCPUs (AMD EPYC).", "CCSD(T) in a triple-zeta basis, and MP2 in that and a quadruple-zeta one, in PySCF, 2 runs (12 to 13 atoms): 398 to 1,495 s each on 8 vCPUs (AMD EPYC).", "CCSD(T) in a triple-zeta basis, and MP2 in that and a quadruple-zeta one, in PySCF, 2 runs (4 to 5 atoms): 7 to 11 s each on 4 vCPUs (AMD EPYC)."]}